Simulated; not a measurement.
{"subject": "a clean grain boundary", "material": "TiN (rock salt)", "boundary": "Σ17 (410)[001] symmetric tilt boundary", "method": "Plane-wave PAW DFT in our DFT code, at 0 K, without vibrations or spin–orbit coupling. The cell is a periodic bicrystal of 92 atoms, with two equivalent boundaries about 13 Å apart. r²SCAN relaxed its atoms (to 0.01 eV/Å, from a shaken start in place of the program's test for saddles) and its third vector, with the other two held at r²SCAN's bulk lattice. The boundary's energy is the bicrystal's excess over the perfect crystal, on the same k-points in the plane. The work of separation is the energy to part one boundary into two faces in the same repeat, so it has no plastic work and no larger reconstruction. The faces are as the cut leaves them, and may keep part of the boundary. r²SCAN relaxed the faces on a coarser mesh, and their energy is on the bicrystal's. The values in PBEsol and RPBE are single points on r²SCAN's structures, scaled evenly to each method's own bulk volume. The bicrystal's mesh has 96 k-points, a Gaussian smearing of 0.15 eV is extrapolated to none, and the smooth cutoff's middle is 510 eV in r²SCAN, 480 eV in PBEsol and 480 eV in RPBE. The search for lower electronic states was on for these energies.", "search": "Potentials only proposed the structures. 663 trials, many with annealing, varied the grains' slide and the boundary's number of atoms, in repeats of up to 2 coincidence cells, at the crystal's own composition. Most ran on the learned potential NEP89, and the learned potential PET-MAD ranked the best. The first two searches, which were independent, ended on the same energy. r²SCAN relaxed 4 candidates, and this is the lowest that ended soundly, or the simplest within 0.003 J/m² plus 0.7% of it. The cut is the weakest that the potential found among 51 flat and wavy ones.", "lab_check": "Our energies of conducting compounds' boundaries have no lab check, as we found no usable measurement.", "our_tests": "These are of samples from all our crystals. Of 62 boundaries searched again, about three times as long and from other seeds, 4 fell by 3 to 5% in energy and no other by over 1%. In 30, grains 1.7 times as thick changed the energy by 1.3% on average (at most 6.5%), and the excess volume by 0.03 Å (10% of its mean). Relaxing 13 again, with no symmetry and the program's own tolerances and test for saddles, left 12 within 0.5%, while one grain of the other transformed. On six, VASP's r²SCAN was within 3% of our DFT code's in the work of separation, and in the energy within 4%, or 0.003 J/m² for a twin of 0.02.", "doubts": ["Its work of separation is an upper bound, as a larger repeat or a further search may find a weaker cut."], "geometry": {"relation": "The upper grain is the lower one turned by 180° about the boundary's normal.", "disorientation_deg": 28.1, "lower_grain's_directions": {"x": "[001]", "y": "[1-40]"}, "r²SCAN_lattice_constants_A": [4.232, 4.232, 4.232], "in_series": ["symmetric tilt about [001], at 28.1° (the tilt angle, which is 0° on (100))"]}, "boundary_energy_J_m2": {"r²SCAN": 2.145, "PBEsol": 2.248, "RPBE": 1.597}, "work_of_separation_J_m2": {"r²SCAN": 1.64, "PBEsol": 1.6, "RPBE": 1.13}, "agreement": "The methods agree on the sign of the boundary's energy, and span 30% of r²SCAN's value. The methods agree on the sign of the work of separation, and span 31% of r²SCAN's value.", "r²SCAN_form": {"about": "A bond joins unlike atoms within 2.64 Å, so any between like atoms go uncounted. An atom is disturbed if its nearest shells, of twelve or more atoms, lie, as a root mean square, over a tenth of the shortest bond from their places in either grain. A hole's radius is the distance from its middle to the nearest nucleus. Counts are for one boundary.", "excess_volume_A3_per_A2": 1.28, "repeat_in_coincidence_cells": 1, "repeat's_area_A2": 36.9, "the_boundary's_plane_is": "a glide plane", "disturbed_atoms_per_nm2": 54.2, "net_bonds_missing_per_nm2": 21.7, "bonds_cut_in_separation_per_nm2": 5.4, "shortest_distances_A": {"bicrystal": {"N–N": 2.87, "N–Ti": 1.95, "Ti–Ti": 2.83}, "bulk": {"N–N": 2.99, "N–Ti": 2.12, "Ti–Ti": 2.99}}, "roomiest_hole's_radius_A": {"bicrystal": 2.78, "bulk": 1.83}}, "r²SCAN_sites": {"about": "The 10 most disturbed of the boundary's unlike sites, and then the bulk's.", "columns": ["element", "height_over_the_boundary_A", "in_each_repeat", "bonds", "shortest_bond_A", "mean_bond_A", "voronoi_volume_A3", "bader_charge_e"], "rows": [["Ti", 0.98, 2, 5, 1.95, 2.05, 11.3, 1.81], ["N", 0.97, 2, 5, 1.95, 2.07, 12.2, -1.74], ["Ti", 2.05, 2, 5, 1.98, 2.08, 12.3, 1.83], ["N", 1.86, 2, 5, 2.02, 2.1, 14.4, -1.78], ["Ti", 2.55, 2, 5, 1.99, 2.08, 12.9, 1.78], ["N", 2.43, 2, 5, 2.05, 2.1, 14.1, -1.76], ["Ti", 1.51, 2, 5, 2.02, 2.09, 10.6, 1.82], ["N", 1.31, 2, 5, 1.96, 2.12, 11.5, -1.78], ["Ti", 2.88, 2, 6, 2.02, 2.11, 9.4, 1.89], ["N", 2.93, 2, 6, 2.09, 2.12, 9.6, -1.88], ["Ti", "bulk", null, 6, 2.12, 2.12, 9.5, 1.83], ["N", "bulk", null, 6, 2.12, 2.12, 9.5, -1.83]]}, "r²SCAN_other_forms": [{"repeat_in_coincidence_cells": 1, "boundary_energy_J_m2": 2.364, "excess_volume_A3_per_A2": 0.74}], "r²SCAN_structure": {"about": "The relaxed bicrystal, in Cartesian Å. One boundary lies at z = 13.08, and the other at about 0.", "cell": [[4.232, 0.0, 0.0], [-2.116, 8.725, 0.0], [0.0, 0.0, 26.163]], "atoms": ["N 1.06 5.06 0.97", "Ti -1.06 4.93 0.98", "N 3.17 2.99 1.31", "Ti 1.06 2.97 1.51", "N 1.06 0.97 1.86", "Ti 3.17 1.02 2.05", "N 1.06 7.73 2.43", "Ti -1.06 7.79 2.55", "Ti 1.06 5.72 2.88", "N -1.06 5.68 2.93", "N 1.06 3.59 3.43", "Ti 3.17 3.61 3.49", "N 3.17 1.53 3.96", "Ti 1.06 1.55 3.99", "N -1.06 8.21 4.50", "Ti 1.06 8.19 4.53", "Ti -1.06 6.14 4.97", "N 1.06 6.16 5.01", "Ti 1.06 4.10 5.47", "N 3.17 4.11 5.53", "Ti 3.17 2.05 5.99", "N 1.06 2.06 6.04", "N 3.17 0.00 6.54", "Ti 1.06 0.00 6.54", "N -1.06 6.66 7.04", "Ti 1.06 6.67 7.09", "N 1.06 4.62 7.55", "Ti -1.06 4.62 7.61", "N 3.17 2.56 8.08", "Ti 1.06 2.58 8.11", "Ti 3.17 0.53 8.55", "N 1.06 0.51 8.58", "Ti -1.06 7.18 9.09", "N 1.06 7.19 9.12", "Ti 1.06 5.11 9.59", "N -1.06 5.13 9.65", "N 1.06 3.05 10.16", "Ti 3.17 3.01 10.20", "Ti 1.06 0.93 10.53", "N 3.17 1.00 10.65", "Ti 1.06 7.70 11.04", "N -1.06 7.76 11.22", "Ti -1.06 5.75 11.57", "N 1.06 5.73 11.77", "Ti 1.06 3.80 12.10", "N 3.17 3.67 12.11", "N 1.06 3.67 14.05", "Ti 3.17 3.80 14.06", "N -1.06 5.73 14.39", "Ti 1.06 5.75 14.59", "N 1.06 7.76 14.94", "Ti -1.06 7.70 15.13", "N 1.06 1.00 15.52", "Ti 3.17 0.93 15.63", "Ti 1.06 3.01 15.96", "N 3.17 3.05 16.01", "N 1.06 5.13 16.52", "Ti -1.06 5.11 16.57", "N -1.06 7.19 17.04", "Ti 1.06 7.18 17.07", "N 3.17 0.51 17.58", "Ti 1.06 0.53 17.61", "Ti 3.17 2.58 18.05", "N 1.06 2.56 18.09", "Ti 1.06 4.62 18.55", "N -1.06 4.62 18.61", "Ti -1.06 6.67 19.08", "N 1.06 6.66 19.12", "N 1.06 0.00 19.62", "Ti 3.17 0.00 19.62", "N 3.17 2.06 20.12", "Ti 1.06 2.05 20.17", "N 1.06 4.11 20.63", "Ti 3.17 4.10 20.70", "N -1.06 6.16 21.16", "Ti 1.06 6.14 21.19", "Ti -1.06 8.19 21.63", "N 1.06 8.21 21.67", "Ti 3.17 1.55 22.17", "N 1.06 1.53 22.20", "Ti 1.06 3.61 22.68", "N 3.17 3.59 22.73", "N 1.06 5.68 23.24", "Ti -1.06 5.72 23.29", "Ti 1.06 7.79 23.61", "N -1.06 7.73 23.73", "Ti 1.06 1.02 24.12", "N 3.17 0.97 24.30", "Ti 3.17 2.97 24.66", "N 1.06 2.99 24.85", "Ti 1.06 4.93 25.18", "N -1.06 5.06 25.19"]}, "run_times": ["search for the boundary's low forms, on the learned potential NEP89 (in LAMMPS) and the learned potential PET-MAD, 2 runs: 417 to 495 s each on 16 vCPUs (AMD EPYC, Intel Xeon).", "r²SCAN relaxation of the bulk, in our DFT code (2 atoms): 16 s on 16 vCPUs (AMD EPYC).", "r²SCAN relaxation of one form of the boundary, with single points of it and of the perfect crystal, in our DFT code, 4 runs (92 to 100 atoms): 195 to 315 s each on 16 vCPUs (AMD EPYC).", "choice of the supercell (184 atoms): 1 s on 16 vCPUs (Intel Xeon).", "r²SCAN relaxation of the boundary's supercell, in our DFT code, 2 runs (184 atoms): 64 to 154 s each on 16 vCPUs (AMD EPYC).", "search for the weakest cut, on the learned potential PET-MAD (92 atoms): 59 s on 16 vCPUs (Intel Xeon).", "r²SCAN relaxation and single point of the cleaved cell, in our DFT code (92 atoms): 457 s on 32 vCPUs (AMD EPYC).", "r²SCAN single points of the bicrystal and the perfect crystal, in our DFT code (92 atoms): 894 s on 16 vCPUs (AMD EPYC).", "PBEsol relaxation of the bulk, in our DFT code (2 atoms): 14 s on 16 vCPUs (AMD EPYC).", "PBEsol single points of the bicrystal and the perfect crystal, in our DFT code (92 atoms): 388 s on 16 vCPUs (AMD EPYC).", "PBEsol single point of the cleaved cell, in our DFT code (92 atoms): 196 s on 32 vCPUs (AMD EPYC).", "RPBE relaxation of the bulk, in our DFT code (2 atoms): 17 s on 16 vCPUs (AMD EPYC).", "RPBE single points of the bicrystal and the perfect crystal, in our DFT code (92 atoms): 378 s on 16 vCPUs (AMD EPYC).", "RPBE single point of the cleaved cell, in our DFT code (92 atoms): 196 s on 32 vCPUs (AMD EPYC).", "r²SCAN single points of the bicrystal and the perfect crystal, in our DFT code (100 atoms): 533 s on 32 vCPUs (AMD EPYC)."]}